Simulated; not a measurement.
{"film": "amorphous In–Ga–Zn oxide (In:Ga:Zn = 1:3:6)", "defect": "an oxygen vacancy", "series": "Oxygen vacancies in amorphous In–Ga–Zn oxide (In:Ga:Zn = 1:3:6), from site to site", "method": "Plane-wave PAW DFT in our DFT code, at the one k-point (¼, ¼, ¼) and at the film's own fixed lattice. r²SCAN found the structures, with the middle of a smooth cutoff at 330 eV in the searches and then at 540 eV. HSE06, DD-PBE0 and HISS are single points at those structures, at 510 eV. DD-PBE0 has 1/ε∞ = 0.288 of exact exchange, by the film's calculated ε∞, and HISS is a double range-separated hybrid. An even number of electrons was relaxed without spin, and then tested for a lower magnetic state in r²SCAN, but in the hybrids only at saddles with a narrow gap. \"HSE06, relaxed\" is no single point, but has each structure converged again in HSE06. At each charge DFT relaxed starting structures about the site, and for a full shell that stayed there a learned potential proposed more. The lowest form at the site was taken, which needn't be the lowest in the cell. Where hops were searched, it then settled, step by step, into any lower minimum that it reaches with its electrons kept, either over less than 0.2 eV or, if that minimum is no hop away, by a way no higher than its lowest hop. Values are for the settled form unless they say otherwise. A vacancy lies at that O site of the perfect film which is left over when all O are matched to those by the least movement, so it can move while trapped electrons stay on some of the same metals. An ionised one often settles at another site, and its main level then includes that move. Annealing, which wasn't done, would let an ionised one find lower sites and the glass close up further about it, and so raise its levels. A hop moves an O or H by over 1.5 Å to another site, or changes what an H is bonded to. It keeps any trapped electrons at every minimum and saddle on its way, and in r²SCAN has a barrier back of at least 0.15 eV. Its barrier is r²SCAN's highest saddle over the start, with no zero-point energy or correction for images. Where it has several, those within 0.1 eV of that one were tested too, and some lower ones, as where its prefactor is large. Its rate adds the waiting time over any of them that lengthens the wait by a quarter or more in some method. An untested one may still be the slowest. A rate is along that one way, and counts no time in any minimum but the start. A hop's end may fall further. A single hop may be undone, so these aren't the activation energies of diffusion. Climbing-image nudged elastic bands (NEBs) ran towards the likeliest neighbouring minima. A saddle was sought at each hump, and any that converged was relaxed down both sides, until saddles, or NEBs with no hump, joined the two ends, or a few rounds had run. The lowest hops found are given, with each sort of end in turn. Rates are from harmonic transition-state theory with quantum modes and no thermal expansion, times Skodje and Truhlar's tunnelling factor for a parabolic barrier. A prefactor is one saddle's rate divided by exp(−barrier/kT), so it includes the zero-point energy, which the barrier leaves out. Every method's rate has r²SCAN's prefactor, in which any other mode within 15 cm⁻¹ of zero counts as 15. The modes are the whole cell's, at the lower cutoff. Structures and charges are r²SCAN's. In, Ga and Zn count as bonded to O within 2.65, 2.35 and 2.5 Å, and to H within 2.45, 2.2 and 2.25. A bond to O is broken or made if it passes that by 0.15 Å on both sides. Coordinates are in Å from the O, the vacant site, the H or the middle of two H.", "film's_making": "The film is modelled by 8 cubic, periodic and stoichiometric cells of 154 atoms, with no surface and no hydrogen of their own. A learned potential cooled each from a melt, at 10 K/ps from 1,900 to 700 K, at no pressure. r²SCAN relaxed the cells to zero pressure, though a cube keeps a shear stress of about 1 GPa, and aged them: it put a vacancy (neutral, and +2) or a proton at each O, or a hydride beside each metal atom, relaxed, undid that and relaxed again, and kept any form that was over 0.04 eV lower with no O–O or metal–metal bond. A wider search can still find lower ones. A sputtered or ALD film isn't made so, and its structure may differ.", "known_errors": "At 34 sites r²SCAN's search was repeated with twice the effort and another seed. Of their 50 lowest barriers, 37 stayed within 0.05 eV. The rest moved by a median of 24%, and three several-fold, mostly as the defect began in another form. At the full cutoff and with opposite finite differences, 12 hops' r²SCAN prefactors moved by 0.08 of a decade (root mean square; 20%), but the harmonic approximation itself wasn't tested. Converged again in cells eight times as large, in r²SCAN at the lower cutoff, 61 barriers moved by 0.10 eV (root mean square; 12% of their mean), and most where the defect rearranges the film widely. Nine more had saddles whose filled level lay over r²SCAN's conduction edge or within 0.3 eV of it, and at least four of those ionised. Even with their electrons kept at the defect, the nine fell by 25% on average (17% in HSE06 at those structures), and two by over 75%. At the same structures, 31 r²SCAN barriers differed in VASP by 0.05 eV (root mean square; 6%). Against the RPA at the same structures, 36 barriers of defects with H were on average 12% lower in r²SCAN, and 7 to 8% in HSE06 and DD-PBE0, while HISS's scattered by 12%. For 24 of bare vacancies, the root mean square difference was 5% in HSE06 and DD-PBE0, 10% in r²SCAN and 14% in HISS. ", "lab_check": "We found no measured barrier or rate that is known to be this defect's, so these values are unchecked. Models of films' anneals and transistors' drift that were built on like calculations have missed their tests against measurements.", "cell": {"atoms": "In7 Ga21 Zn42 O84", "side_Å": 12.48, "film's_density_g/cm³": 5.44}, "site": "cell 8, site 132 (GaZn3), an O that was chosen at random, apart from its cell's others", "charges": [{"charge": "+2", "start": {"vacant_O_site_in_the_perfect_film": {"its_metals_(and_how_many_O_each_has)": "Ga at 1.87 Å (4 O), Zn at 1.97 Å (4 O), Zn at 2.05 Å (4 O), Zn at 2.05 Å (4 O)", "Bader_charge_e": -1.31, "electron's_potential_energy_over_the_mean_at_O_eV": -0.29}}, "search": "12 relaxations at neighbouring places, 27 NEBs and 27 saddles", "hops": [{"hop": "the vacancy moves", "saddles_on_the_way": 1, "at_the_highest": "a rearrangement on the way", "film's_change": {"furthest_move": "O by 1.89 Å", "move_over_0.5_Å": "8 O, 1 Ga and 5 Zn", "bonds_broken": "1 Ga–O and 8 Zn–O", "bonds_made": "1 In–O, 1 Ga–O and 6 Zn–O"}, "saddle": {"its_unstable_mode_moves_most": "Ga", "moving_O's_metals": "Zn at 1.88 Å (4 O), Ga at 1.91 Å (4 O), Zn at 1.96 Å (4 O)", "atoms_within_3.5_Å_of_the_moving_O_xyz": "O 0.00 0.00 0.00; Zn 1.00 1.49 -0.55; Ga 0.92 -0.51 1.60; Zn -0.10 -1.54 -1.20; O 2.13 0.88 1.55; O -0.57 -0.52 2.69; O 1.72 -1.53 -1.86; Zn -2.18 -0.95 1.80; Ga -2.64 1.41 -0.22; O -1.71 2.49 0.85; O -2.06 -1.83 -1.62; O -3.17 -0.14 0.39; O 1.65 -2.18 1.85; Zn 3.03 -0.30 -1.45; O -0.02 -3.37 -0.27", "imaginary_wavenumber_cm⁻¹": 83}, "end": {"metals_about_the_emptied_site": "GaZn3"}, "end_over_the_start_eV": {"r²SCAN": 0.91, "HSE06": 0.95, "DD-PBE0": 0.96, "HISS": 1.01, "HSE06, relaxed": 0.94}, "barrier_eV": {"r²SCAN": 1.11, "HSE06": 1.17, "DD-PBE0": 1.19, "HISS": 1.24, "HSE06, relaxed": 1.16}, "barrier's_range_across_methods": {"eV": 0.13, "percent_of_their_mean": 11}, "zero-point_change_eV": -0.02, "rates": {"100 °C": {"prefactor_THz": 27.0, "log10_of_the_rate_per_second": {"r²SCAN": -1.6, "HSE06": -2.3, "DD-PBE0": -2.6, "HISS": -3.3, "HSE06, relaxed": -2.3}, "range_in_decades": 1.7}, "250 °C": {"prefactor_THz": 26.0, "log10_of_the_rate_per_second": {"r²SCAN": 2.7, "HSE06": 2.2, "DD-PBE0": 2.0, "HISS": 1.5, "HSE06, relaxed": 2.2}, "range_in_decades": 1.2}, "400 °C": {"prefactor_THz": 26.0, "log10_of_the_rate_per_second": {"r²SCAN": 5.1, "HSE06": 4.7, "DD-PBE0": 4.5, "HISS": 4.1, "HSE06, relaxed": 4.7}, "range_in_decades": 0.9}}}, {"hop": "the vacancy moves", "saddles_on_the_way": 2, "at_the_highest": "a rearrangement on the way", "film's_change": {"furthest_move": "O by 2.23 Å", "move_over_0.5_Å": "11 O, 2 Ga, 2 Zn and 1 In", "bonds_broken": "2 In–O, 2 Ga–O and 5 Zn–O", "bonds_made": "3 In–O, 2 Ga–O and 4 Zn–O"}, "saddle": {"its_unstable_mode_moves_most": "Ga", "moving_O's_metals": "Ga at 1.86 Å (4 O), Zn at 2.04 Å (4 O), Zn at 2.08 Å (4 O), Zn at 2.28 Å (5 O)", "atoms_within_3.5_Å_of_the_moving_O_xyz": "O 0.00 0.00 0.00; Ga 0.47 -0.54 1.72; Zn -0.72 -1.57 -1.09; Zn 0.05 1.78 -1.07; Zn 1.95 -0.34 -1.14; O 1.04 -1.79 -1.87; O -1.76 1.61 -1.66; Ga -2.69 1.13 -0.23; O -1.13 -0.65 2.62; O 1.98 1.68 -1.54; O 1.68 0.61 2.49; O 1.07 -2.29 1.80; O 3.39 -0.09 0.14; O -2.26 2.34 1.03; O 0.39 3.41 0.02", "imaginary_wavenumber_cm⁻¹": 65}, "end": {"metals_about_the_emptied_site": "InGaZn2"}, "end_over_the_start_eV": {"r²SCAN": 0.7, "HSE06": 0.82, "DD-PBE0": 0.84, "HISS": 0.9, "HSE06, relaxed": 0.8}, "barrier_eV": {"r²SCAN": 1.17, "HSE06": 1.22, "DD-PBE0": 1.24, "HISS": 1.28, "HSE06, relaxed": 1.21}, "barrier's_range_across_methods": {"eV": 0.11, "percent_of_their_mean": 9}, "zero-point_change_eV": -0.05, "rates": {"100 °C": {"prefactor_THz": 1500.0, "log10_of_the_rate_per_second": {"r²SCAN": -0.6, "HSE06": -1.3, "DD-PBE0": -1.6, "HISS": -2.1, "HSE06, relaxed": -1.2}, "range_in_decades": 1.5}, "250 °C": {"prefactor_THz": 1400.0, "log10_of_the_rate_per_second": {"r²SCAN": 3.9, "HSE06": 3.4, "DD-PBE0": 3.2, "HISS": 2.8, "HSE06, relaxed": 3.4}, "range_in_decades": 1.0}, "400 °C": {"prefactor_THz": 1300.0, "log10_of_the_rate_per_second": {"r²SCAN": 6.4, "HSE06": 6.0, "DD-PBE0": 5.9, "HISS": 5.6, "HSE06, relaxed": 6.0}, "range_in_decades": 0.8}}, "notes": ["Its prefactor is unusually large, as the modes are much softer at the saddle. The harmonic rate may be too high, or another of its saddles may limit it."]}, {"hop": "the vacancy moves", "saddles_on_the_way": 1, "at_the_highest": "a rearrangement on the way", "film's_change": {"furthest_move": "O by 2.55 Å", "move_over_0.5_Å": "4 O, 2 Zn, 1 In and 1 Ga", "bonds_broken": "1 In–O and 3 Zn–O", "bonds_made": "1 In–O, 1 Ga–O and 4 Zn–O"}, "saddle": {"its_unstable_mode_moves_most": "O", "moving_O's_metals": "Ga at 1.85 Å (4 O), Zn at 2.07 Å (4 O), Zn at 2.26 Å (4 O), In at 2.61 Å (5 O)", "atoms_within_3.5_Å_of_the_moving_O_xyz": "O 0.00 0.00 0.00; Ga 1.65 -0.03 0.85; Zn -0.59 -0.19 -1.98; Zn -2.19 0.51 0.17; O -2.01 -1.16 -0.94; In -0.82 -2.47 0.20; O 2.87 -0.03 -0.50; Zn 0.07 2.96 -0.69; O 1.78 1.22 2.17; O -2.19 0.86 2.00; O 1.17 -2.87 -0.28; O 0.87 -1.03 -2.95; Zn 2.30 0.14 -2.32; O 2.60 -1.45 1.81", "imaginary_wavenumber_cm⁻¹": 109}, "end": {"metals_about_the_emptied_site": "InGaZn"}, "end_over_the_start_eV": {"r²SCAN": 0.77, "HSE06": 0.89, "DD-PBE0": 0.94, "HISS": 1.14, "HSE06, relaxed": 0.88}, "barrier_eV": {"r²SCAN": 1.28, "HSE06": 1.39, "DD-PBE0": 1.44, "HISS": 1.65, "HSE06, relaxed": 1.39}, "barrier's_range_across_methods": {"eV": 0.37, "percent_of_their_mean": 26}, "zero-point_change_eV": -0.09, "rates": {"100 °C": {"prefactor_THz": 560.0, "log10_of_the_rate_per_second": {"r²SCAN": -2.5, "HSE06": -4.1, "DD-PBE0": -4.8, "HISS": -7.6, "HSE06, relaxed": -4.0}, "range_in_decades": 5.1}, "250 °C": {"prefactor_THz": 400.0, "log10_of_the_rate_per_second": {"r²SCAN": 2.3, "HSE06": 1.2, "DD-PBE0": 0.7, "HISS": -1.3, "HSE06, relaxed": 1.2}, "range_in_decades": 3.6}, "400 °C": {"prefactor_THz": 350.0, "log10_of_the_rate_per_second": {"r²SCAN": 5.0, "HSE06": 4.1, "DD-PBE0": 3.7, "HISS": 2.2, "HSE06, relaxed": 4.1}, "range_in_decades": 2.8}}}]}, {"charge": "0", "start": {"vacant_O_site_in_the_perfect_film": {"its_metals_(and_how_many_O_each_has)": "Ga at 1.87 Å (4 O), Zn at 1.97 Å (4 O), Zn at 2.05 Å (4 O), Zn at 2.05 Å (4 O)", "Bader_charge_e": -1.31, "electron's_potential_energy_over_the_mean_at_O_eV": -0.29}, "trapped_electrons": {"of_the_highest_filled_level": "Ga with 3 O has 16% (and gains 0.61 e), Zn with 3 O has 14% (and gains 0.41 e), Zn with 3 O has 9% (and gains 0.21 e)", "closest_of_those_metals": "Ga–Zn at 2.61 Å, against 3.20 in the perfect film"}}, "search": "13 relaxations at neighbouring places, 18 NEBs and 20 saddles", "ionising": "It can give electrons to the conduction band. In r²SCAN the lowest such way found has its top 0.64 eV over the start. That is only an upper bound, and has no rate, since the band lies well over its true edge at this k-point. That way is lower than any hop that was found at this charge, so in r²SCAN it would probably ionise first.", "hops": [{"hop": "the vacancy moves", "saddles_on_the_way": 1, "film's_change": {"furthest_move": "O by 2.70 Å", "move_over_0.5_Å": "1 O and 1 Zn", "bonds_broken": "4 Zn–O", "bonds_made": "1 Ga–O and 2 Zn–O"}, "saddle": {"its_unstable_mode_moves_most": "O", "moving_O's_metals": "Zn at 1.87 Å (3 O), Zn at 2.03 Å (4 O), Zn at 2.12 Å (4 O), Zn at 2.14 Å (4 O)", "atoms_within_3.5_Å_of_the_moving_O_xyz": "O 0.00 0.00 0.00; Zn 1.34 0.77 1.05; Zn -1.20 -1.03 1.27; Zn 0.31 -1.91 -0.85; Zn -1.53 0.25 -1.48; O -2.56 -0.70 -0.10; O -0.26 -1.01 -2.47; Zn -0.59 2.65 -0.95; O -0.65 -2.96 0.55; O 2.63 -0.02 -1.72; Zn 1.14 0.30 -2.96; O 0.67 1.63 2.69; Ga 2.08 -1.59 2.10; O -1.09 -1.01 3.15", "imaginary_wavenumber_cm⁻¹": 175}, "end": {"trapped_electrons": {"of_the_highest_filled_level": "Zn with 3 O has 20% (and gains 0.57 e), Zn with 3 O has 18% (and gains 0.41 e), Zn with 3 O has 9% (and gains 0.19 e)", "closest_of_those_metals": "Zn–Zn at 2.42 Å, against 3.10 in the perfect film"}, "metals_about_the_emptied_site": "Zn4"}, "end_over_the_start_eV": {"r²SCAN": -0.9, "HSE06": -0.87, "DD-PBE0": -0.88, "HISS": -0.92, "HSE06, relaxed": -0.88}, "barrier_eV": {"r²SCAN": 1.45, "HSE06": 1.7, "DD-PBE0": 1.78, "HISS": 1.9, "HSE06, relaxed": 1.69}, "barrier's_range_across_methods": {"eV": 0.45, "percent_of_their_mean": 27}, "zero-point_change_eV": -0.03, "rates": {"100 °C": {"prefactor_THz": 84.0, "log10_of_the_rate_per_second": {"HSE06": -9.0, "DD-PBE0": -10.1, "HISS": -11.7, "HSE06, relaxed": -9.0}, "range_in_decades": 2.8}, "250 °C": {"prefactor_THz": 81.0, "log10_of_the_rate_per_second": {"HSE06": -2.5, "DD-PBE0": -3.2, "HISS": -4.4, "HSE06, relaxed": -2.4}, "range_in_decades": 2.0}, "400 °C": {"prefactor_THz": 79.0, "log10_of_the_rate_per_second": {"HSE06": 1.2, "DD-PBE0": 0.6, "HISS": -0.3, "HSE06, relaxed": 1.2}, "range_in_decades": 1.5}}, "notes": ["At the saddle, in r²SCAN, the highest filled level lies over the conduction edge or within 0.3 eV of it, so in a larger cell the band may take its electrons.", "At the saddle, in r²SCAN, HSE06, DD-PBE0, HISS and relaxed HSE06, two electrons are unpaired, though the structure was found without spin.", "At the saddle, the program warns of unconfirmed_state in relaxed HSE06."]}]}], "note_on_the_runs": "A run of rough relaxations has up to four, with the time of all and the steps of the longest.", "run_times": ["rough r²SCAN relaxations of a search, in our DFT code, 7 runs (153 atoms): 62 to 298 s each on 8 vCPUs (AMD EPYC, Intel Xeon).", "rough r²SCAN bands, with their saddles and descents, in our DFT code, 45 runs (153 atoms): 82 to 1,405 s each on 8 vCPUs (AMD EPYC, Intel Xeon).", "r²SCAN saddle search and single point, in our DFT code, 5 runs (153 atoms): 156 to 427 s each on 8 vCPUs (AMD EPYC).", "single points in HSE06, DD-PBE0, HISS, with the search for lower states, in our DFT code, 8 runs (153 atoms): 34 to 172 s each on one H200.", "HSE06 saddle search and single point, in our DFT code, 4 runs (153 atoms): 21 to 96 s each on one H200.", "r²SCAN relaxation and single point, in our DFT code, 4 runs (153 atoms): 129 to 153 s each on 8 vCPUs (AMD EPYC).", "HSE06 relaxation and single point, in our DFT code, 4 runs (153 atoms): 18 to 27 s each on one H200.", "the whole cell's rough r²SCAN force constants, by finite differences, in our DFT code, 6 runs (153 atoms): 125 to 149 s each on one H200."]}